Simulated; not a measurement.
{"reaction": "SiH(N(CH3)2)3 + HBr → SiBr(N(CH3)2)3 + H2", "what": "Protolysis in the gas: the Br of HBr takes the place of H on Si, and that leaves with its H.", "about": "One reaction of two uncharged molecules in the gas. The first is a precursor for atomic layer or chemical vapour deposition, a fragment of one or the product of its earlier exchanges, and the other a co-reactant, etchant, by-product or radical that it may meet. Such reactions run where doses overlap, and are only analogues of those on a surface. The reaction was listed by rule, so the same pair may react faster in another way, and its molecules may never have been made. Each is taken as a monomer, though some, such as BH3 and many of Al's, dimerise. Formulas show which atoms are joined, and no multiple bonds.", "method": {"program": "PySCF 2.15.1, in Gaussian basis sets with density fitting. Elements beyond Kr have scalar-relativistic core potentials, and lighter ones no relativity.", "search": "The learned potential OrbMol-v2 searched each molecule's shapes, conformers and spins. It sought the path from random guesses with the bonds half made, and by drawing the free molecules together, and followed each saddle down on both sides. Isomers of one complex are taken to interconvert freely.", "structures": "The lowest few forms of each molecule and the lowest path's saddles were relaxed in ωB97X-D3(BJ), in def2-TZVP with def2-SVP on C and H. So were that path's intermediates, and the reactants' complex and the deepest one where the potential binds them by over 34 kJ/mol, in one whole spin. That functional also gave the harmonic vibrations (by finite differences), the dipoles, the Mayer bond orders and the Hirshfeld charges, whose free atoms are spherical, spin-restricted Hartree–Fock ones.", "energies": "Single points on those structures in def2-TZVPD, with no counterpoise correction. ωB97M-V is the main method, and each molecule has the spin that is lowest in it. Open shells are unrestricted, and so is a singlet saddle, pair's complex or molecule with a partly filled d shell, where ωB97X-D3(BJ) finds that lower. Those states were tested for stability only in that functional, from which the others start. The d⁰ molecules of Cr, Ru and Os were tested too, unless a doubt says otherwise, but are taken as open shells only where all four functionals prefer that by 8 kJ/mol or more, since exact exchange favours it. Other singlet molecules are restricted and untested. r²SCAN has no exact exchange, and usually puts barriers too low. Spin–orbit coupling is left out, but for the levels of free O, OH and halogen atoms, which are from separate first-order PBE0 runs in our DFT code.", "thermal_terms": "Ideal gases at 1 bar, of rigid rotors with unscaled harmonic vibrations, each in one conformer. The entropy of modes under about 100 cm⁻¹ is damped by Grimme's formula. All the methods share these terms.", "rates": "Transition-state theory from the free reactants over each saddle, with Eckart's tunnelling. That is in series with their meeting, as hard spheres 5 Å across, and with the products' parting, by detailed balance with such a meeting (or for a single product, with its falling apart at kT/h). They're forward rates, in the limit of high pressure, with any complex in a steady state. An error of 10 kJ/mol changes one eightfold at 300 °C. The shared entropies' error can be tenfold too, and isn't in the spread."}, "known_errors": ["Against measurements on small molecules, ωB97M-V missed three of our five marks. Its reaction enthalpies are off by 7 kJ/mol on average (8%) in 27 cases with no transition metal, which passed, and by 20 (24%) in 14 with one, which missed. Its 16 rates of abstraction are off threefold on average, which passed. Its 12 other rates are off twentyfold, and their changes between like cases by 106%, which missed. The worst are its only two of transition metals: Ti(NMe2)4 with NH3 is ten million times too slow, for no known reason, and Fe(CO)4 with H2, which changes spin, 20,000 times too fast. Its 20 activation energies are off by 7 kJ/mol (42%), which missed. In that order CCSD(T), which lacks that Ti case, is off by 6%, 16%, elevenfold, eightfold and 21%. Four more cases have no calculated rate. Nearly all the rates are of silanes and germanes, and none is of Mo, W, Ru, Rh or Ir, nor of an exchange between centres, a silylation, an addition to an oxo or a transfer of O.", "In 47 random cases with a rate, most of them small, a separate search from other random starts gave one over ten times higher in 1 (2%), by 300,000 times, and over ten times lower in 2.", "DFT refines only the potential's lowest saddle for a stage, unless that fails. "], "molecules": {"SiH(N(CH3)2)3": {"spin": "singlet", "reacting_bonds": ["Si–H 1.49 Å, order 0.97"], "charges_e": ["Si +0.41"], "dipole_D": 1.03, "symmetry_number": 3}, "HBr": {"spin": "singlet", "reacting_bonds": ["H–Br 1.42 Å, order 0.99"], "dipole_D": 0.95, "symmetry_number": 1}, "SiBr(N(CH3)2)3": {"spin": "singlet", "reacting_bonds": ["Si–Br 2.26 Å, order 1.04"], "charges_e": ["Si +0.43"], "dipole_D": 2.69, "symmetry_number": 1}, "H2": {"spin": "singlet", "reacting_bonds": ["H–H 0.76 Å, order 1.00"], "dipole_D": 0.0, "symmetry_number": 2}}, "reaction_enthalpy_at_298_K_kJ_mol": {"ωB97M-V": -103.6, "PW6B95-D3(BJ)": -105.3, "PBE0-D3(BJ)": -103.3, "r²SCAN-D4": -106.8, "range": "3.5 kJ/mol, 3% of their mean size", "signs": "agree"}, "of_which_zero_point_kJ_mol": -7.0, "reaction_entropy_at_298_K_J_mol_K": -20.3, "ωB97M-V_reaction_free_energy_at_1_bar_kJ_mol": {"100 °C": -95.8, "200 °C": -93.8, "300 °C": -92.0, "400 °C": -90.2}, "paths": [{"whole_spin": "singlet", "tries": 336, "path": "The lowest found. A lower one may exist.", "stages": [{"saddle_between": "the reactants' complex and the products' complex, by descents in DFT", "imaginary_mode_cm-1": "435i", "enthalpy_over_the_free_reactants_at_298_K_kJ_mol": {"ωB97M-V": 92.8, "PW6B95-D3(BJ)": 84.4, "PBE0-D3(BJ)": 84.8, "r²SCAN-D4": 80.5, "range": "12.3 kJ/mol, 14% of their mean size", "signs": "agree"}, "of_which_zero_point_kJ_mol": 7.5, "entropy_at_298_K_J_mol_K": -147.9, "parting": ["Si–H 1.97 Å, order 0.25", "H–Br 2.08 Å, order 0.15"], "forming": ["Si–Br 3.08 Å, order 0.41", "H–H 0.81 Å, order 0.65"], "other_bonds_between_the_two": ["Si–H 2.04 Å, order 0.17"], "charge_on_the_first_reactants_atoms_e": 0.41, "structure_Å": "C 0.00 0.00 0.00; H 1.09 0.11 0.04; H -0.22 -0.90 -0.60; H -0.38 -0.17 1.02; N -0.63 1.17 -0.60; C -2.06 0.98 -0.82; H -2.51 1.88 -1.24; H -2.22 0.12 -1.49; H -2.56 0.78 0.14; Si 0.26 2.56 -0.92; H 0.22 3.55 0.78; N 1.88 2.46 -0.39; C 2.27 2.28 0.99; H 1.40 2.15 1.64; H 2.85 3.15 1.36; H 2.90 1.38 1.11; C 3.01 2.56 -1.30; H 2.67 2.64 -2.34; H 3.65 1.66 -1.22; H 3.64 3.44 -1.06; N 0.23 3.28 -2.43; C 0.71 4.65 -2.57; H 1.45 4.88 -1.79; H -0.12 5.37 -2.48; H 1.20 4.78 -3.55; C -0.79 2.93 -3.40; H -1.07 1.87 -3.31; H -0.40 3.09 -4.42; H -1.70 3.55 -3.26; Br -2.19 4.38 -0.56; H -0.49 3.83 0.49"}]}], "rates": {"°C": [100, 200, 300, 400], "log10_rate_constant_cm3_per_molecule_and_s": {"ωB97M-V": [-27.1, -24.1, -22.1, -20.7], "PW6B95-D3(BJ)": [-25.9, -23.2, -21.4, -20.1], "PBE0-D3(BJ)": [-25.9, -23.2, -21.4, -20.1], "r²SCAN-D4": [-25.3, -22.7, -21.0, -19.8], "range": [1.8, 1.4, 1.1, 0.9]}, "ωB97M-V_log10_chance_per_collision": [-17.5, -14.6, -12.7, -11.3], "ωB97M-V_limited_at_300_°C_by": "a saddle", "ωB97M-V_tunnelling_factor_at_the_highest_saddle": [1.1, 1.1, 1.1, 1.0]}, "run_times": ["search over shapes, conformers and spins, with the learned potential OrbMol-v2, 2 runs (29 atoms): 83 to 154 s each on 16 vCPUs (AMD EPYC).", "ωB97X-D3(BJ) relaxations and vibrations, and single points in four functionals, in PySCF, 2 runs (29 atoms): 1,733 to 2,348 s each on 16 vCPUs (AMD EPYC).", "search over shapes, conformers and spins, with the learned potential OrbMol-v2, 2 runs (2 atoms): 12 to 14 s each on 4 vCPUs (AMD EPYC, Intel Xeon).", "ωB97X-D3(BJ) relaxations and vibrations, and single points in four functionals, in PySCF, 2 runs (2 atoms): 8 to 10 s each on 4 vCPUs (AMD EPYC).", "search for a reaction's path, with the learned potential OrbMol-v2, 2 runs (31 atoms): 1,047 to 3,947 s each on 16 vCPUs (AMD EPYC, Intel Xeon).", "ωB97X-D3(BJ) saddle search and vibrations, and single points in four functionals, in PySCF (31 atoms): 13,345 s on 16 vCPUs (AMD EPYC)."]}